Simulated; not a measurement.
{"property": "segregation of a dopant, solute or vacancy to a planar fault", "host": "Al3Sc", "host_structure": "L1₂", "fault": "superlattice intrinsic stacking fault on (1 1 1), with a shift of 1/3[-1 -1 2]", "guest": "Ni on a site of Sc", "series": ["Guests on sites of Sc at the superlattice intrinsic stacking fault on (1 1 1), with a shift of 1/3[-1 -1 2] in L1₂ Al3Sc"], "definition": "A segregation energy is that of the cell with the guest at a site, less that with it at the reference, 10.6 Å from the fault's middle. A negative one means that the fault binds the guest.", "method": "r²SCAN, with plane waves and PAW, in a fixed periodic cell of 120 sites, in which the faults lie 24 Å apart and the guest 10.0 Å from its images. The learned potential PET-MAD, which knows no charge, relaxed 15 starts, with the guest or its neighbours pushed off each site. r²SCAN relaxed every atom, from each ideal site and from a form off it, keeping each start's symmetry. The plane waves faded out smoothly about a cutoff of 480 eV, with Gaussian smearing of 0.2 eV, and energies are taken to zero width. It was relaxed on 3×3×1 k-points, and its energy is on 7×7×2. The DFT code's search for lower electronic states ran on each final structure, on the coarser mesh, and included magnetic ones. PBEsol and RPBE repeated the main sites as single points on r²SCAN's structures, at 360 and 360 eV. The structures were scaled by 0.996 for PBEsol and 1.013 for RPBE, which brings the pure host to that functional's own volume. There is no spin–orbit coupling, and no vibration or temperature. Neighbours are listed out to 3.53 Å, or to 1.22 times the nearest one's distance if that is more.", "known_errors": "These segregation energies haven't been checked against measurements. Wider or longer cells, or denser k-meshes, moved the energies of ten substitutional solutes in nonmagnetic elemental metals by 0.005 eV (5%) on average, and at most by 0.02. Larger cells weren't tried in compounds. A search with three times the starts and no symmetry changed one of 13 cases drawn at random, none of them an interstitial, by over 0.01 eV. That was Ni in TiN, by 0.06, which can leave its site in several directions. A metal's expansion is an estimate, corrected by the finer mesh's stress and a guessed stiffness, and can differ by 0.05 Å from its relaxed structure's.", "doubts": ["Some of these results are doubtful; see the notes after them."], "segregation_energy_on_the_site_nearest_the_fault's_middle_eV": {"r2SCAN": -0.466, "PBEsol": -0.428, "RPBE": -0.388}, "agreement": "The methods agree on the sign. They span 0.078, or 18% of their mean size.", "sites": [{"height_ang": 1.14, "segregation_energy_eV": {"r2SCAN": -0.466, "PBEsol": -0.428, "RPBE": -0.388}, "r2SCAN": {"without_the_guest": {"neighbours_ang": "9 Al at 2.891, 3 Al at 2.910", "bader_charge_e": 1.28}, "neighbours_ang": "2 Al at 2.329, 2 Al at 2.508, 2 Al at 2.784, 2 Al at 2.838, 1 Al at 3.136, 1 Sc at 3.363, 1 Al at 3.484", "move_off_the_site_ang": 0.82, "bader_charge_e": -2.2, "segregation_on_the_coarser_mesh_eV": -0.456}}, {"height_ang": 3.5, "segregation_energy_eV": {"r2SCAN": -0.329, "PBEsol": -0.329, "RPBE": -0.3}, "r2SCAN": {"without_the_guest": {"neighbours_ang": "9 Al at 2.891, 3 Al at 2.919", "bader_charge_e": 1.26}, "neighbours_ang": "2 Al at 2.406, 2 Al at 2.441, 1 Al at 2.785, 2 Al at 2.842, 1 Al at 2.887, 2 Al at 3.361, 1 Sc at 3.375, 2 Al at 3.422", "move_off_the_site_ang": 0.75, "bader_charge_e": -2.1, "segregation_on_the_coarser_mesh_eV": -0.322}}, {"height_ang": 5.85, "segregation_energy_eV": {"r2SCAN": -0.049}, "r2SCAN": {"without_the_guest": {"neighbours_ang": "3 Al at 2.881, 6 Al at 2.890, 3 Al at 2.902", "bader_charge_e": 1.26}, "neighbours_ang": "2 Al at 2.369, 2 Al at 2.442, 1 Al at 2.734, 2 Al at 2.858, 1 Al at 2.952, 1 Sc at 3.341, 2 Al at 3.387, 2 Al at 3.477", "move_off_the_site_ang": 0.81, "bader_charge_e": -2.18, "segregation_on_the_coarser_mesh_eV": -0.034}}, {"height_ang": 8.22, "segregation_energy_eV": {"r2SCAN": -0.037}, "r2SCAN": {"without_the_guest": {"neighbours_ang": "12 Al at 2.891", "bader_charge_e": 1.26}, "neighbours_ang": "2 Al at 2.399, 2 Al at 2.415, 1 Al at 2.817, 3 Al at 2.854, 1 Sc at 3.356, 2 Al at 3.420, 2 Al at 3.435", "move_off_the_site_ang": 0.78, "bader_charge_e": -2.17, "segregation_on_the_coarser_mesh_eV": -0.013}}, {"height_ang": 10.58, "role": "the reference", "stands_at_eV": 0.0, "r2SCAN": {"without_the_guest": {"neighbours_ang": "12 Al at 2.891", "bader_charge_e": 1.26}, "neighbours_ang": "2 Al at 2.393, 2 Al at 2.416, 1 Al at 2.808, 2 Al at 2.855, 1 Al at 2.867, 1 Sc at 3.337, 2 Al at 3.426, 2 Al at 3.452", "move_off_the_site_ang": 0.79, "bader_charge_e": -2.17}}], "change_in_the_fault's_energy_for_each_percent_of_those_sites_mJ_per_m2": {"about": "It's an estimate for dilute guests spread at random, with no segregation. One part sums the energies on the 6 atomic planes of Sc nearest the fault, and is uncertain by about 1.2, from the reference alone. The other is from the fault's own stress, as each per cent changes the lattice by −0.027%, taken as alike along all axes.", "r2SCAN": -8.3, "its_parts": {"from_the_sites": -9.4, "from_the_lattice": 1.0}}, "relaxation_volume_at_the_reference_from_the_cell's_pressure_r2SCAN_ang3": -5.6, "clean_fault_r2SCAN": {"energy_mJ_per_m2": 224, "expansion_along_the_normal_ang": -0.08, "volume_for_each_site_ang3": 17.03}, "perfect_crystal_r2SCAN": {"space_group": "Pm-3m (221)", "unstrained_cell_to_which_the_indices_refer": {"a_ang": 4.087, "b_ang": 4.087, "c_ang": 4.087, "alpha": 90.0, "beta": 90.0, "gamma": 90.0}, "bulk_modulus_at_fixed_shape_and_sites_GPa": 94}, "structures_r2SCAN": {"about": "The atoms are those nearest the guest, in Å from it, with z along the fault's normal.", "cell_ang": [[8.669, -5.005, 0.0], [0.0, 10.01, 0.0], [-2.89, -1.668, 23.551]], "at_a_height_of_1.14_ang": ["Ni 0.000 0.000 0.000", "Al 2.278 -0.446 -0.194", "Al 0.753 2.196 -0.194", "Al 0.733 -1.203 2.075", "Al -0.675 1.237 2.075", "Al 0.710 -1.195 -2.412", "Al -0.680 1.213 -2.412", "Al 0.720 -2.739 -0.196", "Al -2.012 1.992 -0.196", "Al -2.076 -1.198 2.023", "Sc 2.246 1.297 2.142", "Al -2.129 -1.229 -2.469", "Al -2.137 -2.805 -0.210", "Al -3.497 -0.448 -0.210", "Sc 2.249 1.299 -2.531", "Al 3.767 2.175 -0.205", "Sc -0.687 -3.771 2.136", "Sc -3.609 1.291 2.136", "Al 3.668 -1.211 2.129", "Al 0.786 3.782 2.129", "Al 3.542 -1.253 -2.533", "Al 0.686 3.694 -2.533", "Al 3.540 -2.832 -0.202", "Al -0.683 4.482 -0.202", "Al 0.762 0.440 4.467", "Sc -0.696 -3.793 -2.531", "Sc -3.632 1.294 -2.531", "Al -2.121 3.748 2.112", "Al 2.185 -3.710 2.112", "Al -2.044 3.667 -2.517"], "at_the_reference": ["Ni 0.000 0.000 0.000", "Al 0.531 -1.370 -1.889", "Al -0.921 1.145 -1.889", "Al -0.901 -2.191 0.473", "Al -2.348 0.315 0.473", "Al 1.900 1.097 -1.752", "Al 1.915 -2.062 0.479", "Al -0.828 2.690 0.479", "Al -0.817 -0.472 2.708", "Sc -2.386 -1.378 -1.883", "Al 3.374 0.325 0.500", "Al 1.969 2.759 0.500", "Al 1.979 -0.477 2.787", "Al 0.576 1.953 2.787", "Sc 3.452 -1.370 -1.878", "Sc 0.539 3.674 -1.878", "Sc 0.556 -3.048 2.842", "Sc -2.361 2.006 2.842", "Al -0.923 -0.533 -4.237", "Al -0.918 -3.864 -1.881", "Al -3.806 1.137 -1.881", "Al -3.796 -2.192 0.485", "Al 1.976 -0.527 -4.216", "Al 0.531 1.975 -4.216", "Al 1.976 -3.842 -1.869", "Al -2.340 3.632 -1.869", "Al -3.763 -0.502 2.825", "Al -2.317 -3.008 2.825", "Al -3.788 2.822 0.477", "Al 0.550 -4.692 0.477"]}, "notes_on_the_results": {"doubts": ["The two farthest sites differ by 0.037 eV, or 8% of the largest energy near the fault, so the reference is that uncertain.", "The guest lies 0.79 Å off its site at the reference, and not every direction was tried at each site. "]}, "run_times": ["r²SCAN relaxation of the perfect crystal, in the DFT code (4 atoms): 14 s on 8 vCPUs (AMD EPYC).", "a search of a boundary's structures on the learned potential PET-MAD (40 atoms): 38 s on 16 vCPUs (Intel Xeon).", "r²SCAN relaxation of a fault, with single points of it and of the perfect crystal, in the DFT code (40 atoms): 290 s on 16 vCPUs (AMD EPYC).", "a search of a guest's sites and forms on the learned potential PET-MAD (120 atoms): 51 s on 16 vCPUs (AMD EPYC).", "r²SCAN runs of the wide cell without a guest, in the DFT code, 2 runs (120 atoms): 127 to 175 s each on 16 vCPUs (AMD EPYC, Intel Xeon).", "r²SCAN relaxation and single point of a guest at one site, in the DFT code, 10 runs (120 atoms): 385 to 1,678 s each on 16 vCPUs (AMD EPYC, Intel Xeon).", "PBEsol search for the perfect crystal's volume, in the DFT code (4 atoms): 5 s on 8 vCPUs (AMD EPYC).", "PBEsol single points on r²SCAN's structures, in the DFT code, 3 runs (120 atoms): 153 to 340 s each on 16 vCPUs (AMD EPYC, Intel Xeon, Intel Xeon 6975P-C).", "RPBE search for the perfect crystal's volume, in the DFT code (4 atoms): 6 s on 8 vCPUs (AMD EPYC).", "RPBE single points on r²SCAN's structures, in the DFT code, 3 runs (120 atoms): 180 to 1,214 s each on 16 vCPUs (AMD EPYC, Intel Xeon, Intel Xeon 6975P-C)."]}